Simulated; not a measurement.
{"reaction": "SiHCl3 + SiH4 → SiH3SiCl3 + H2", "what": "Silylation in the gas: the SiH3 of SiH4 takes the place of H on Si, and that leaves with its H.", "about": "One reaction of two uncharged molecules in the gas. The first is a precursor for atomic layer or chemical vapour deposition, a fragment of one or the product of its earlier exchanges, and the other a co-reactant, etchant, by-product or radical that it may meet. Such reactions run where doses overlap, and are only analogues of those on a surface. The reaction was listed by rule, so the same pair may react faster in another way, and its molecules may never have been made. Each is taken as a monomer, though some, such as BH3 and many of Al's, dimerise. Formulas show which atoms are joined, and no multiple bonds.", "method": {"program": "PySCF 2.15.1, in Gaussian basis sets with density fitting. Elements beyond Kr have scalar-relativistic core potentials, and lighter ones no relativity.", "search": "The learned potential OrbMol-v2 searched each molecule's shapes, conformers and spins. It sought the path from random guesses with the bonds half made, and by drawing the free molecules together, and followed each saddle down on both sides. Isomers of one complex are taken to interconvert freely.", "structures": "The lowest few forms of each molecule and the lowest path's saddles were relaxed in ωB97X-D3(BJ), in def2-TZVP with def2-SVP on C and H. So were that path's intermediates, and the reactants' complex and the deepest one where the potential binds them by over 34 kJ/mol, in one whole spin. That functional also gave the harmonic vibrations (by finite differences), the dipoles, the Mayer bond orders and the Hirshfeld charges, whose free atoms are spherical, spin-restricted Hartree–Fock ones.", "energies": "Single points on those structures in def2-TZVPD, with no counterpoise correction. ωB97M-V is the main method, and each molecule has the spin that is lowest in it. Open shells are unrestricted, and so is a singlet saddle, pair's complex or molecule with a partly filled d shell, where ωB97X-D3(BJ) finds that lower. Those states were tested for stability only in that functional, from which the others start. The d⁰ molecules of Cr, Ru and Os were tested too, unless a doubt says otherwise, but are taken as open shells only where all four functionals prefer that by 8 kJ/mol or more, since exact exchange favours it. Other singlet molecules are restricted and untested. r²SCAN has no exact exchange, and usually puts barriers too low. Spin–orbit coupling is left out, but for the levels of free O, OH and halogen atoms, which are from separate first-order PBE0 runs in our DFT code.", "CCSD(T)": "On restricted Hartree–Fock orbitals with a frozen core, in def2-TZVPP, plus MP2's change on going to def2-QZVPP. It isn't extrapolated to a complete basis. Transition metals' outer s and p shells, and the d shells of Ga to Br and In to I, are correlated in these valence bases with no counterpoise correction, which overbinds their saddles and complexes (by up to 26 kJ/mol, or 39%, in a few tests in MP2).", "thermal_terms": "Ideal gases at 1 bar, of rigid rotors with unscaled harmonic vibrations, each in one conformer. The entropy of modes under about 100 cm⁻¹ is damped by Grimme's formula. All the methods share these terms.", "rates": "Transition-state theory from the free reactants over each saddle, with Eckart's tunnelling. That is in series with their meeting, as hard spheres 5 Å across, and with the products' parting, by detailed balance with such a meeting (or for a single product, with its falling apart at kT/h). They're forward rates, in the limit of high pressure, with any complex in a steady state. An error of 10 kJ/mol changes one eightfold at 300 °C. The shared entropies' error can be tenfold too, and isn't in the spread."}, "known_errors": ["Against measurements on small molecules, ωB97M-V missed three of our five marks. Its reaction enthalpies are off by 7 kJ/mol on average (8%) in 27 cases with no transition metal, which passed, and by 20 (24%) in 14 with one, which missed. Its 16 rates of abstraction are off threefold on average, which passed. Its 12 other rates are off twentyfold, and their changes between like cases by 106%, which missed. The worst are its only two of transition metals: Ti(NMe2)4 with NH3 is ten million times too slow, for no known reason, and Fe(CO)4 with H2, which changes spin, 20,000 times too fast. Its 20 activation energies are off by 7 kJ/mol (42%), which missed. In that order CCSD(T), which lacks that Ti case, is off by 6%, 16%, elevenfold, eightfold and 21%. Four more cases have no calculated rate. Nearly all the rates are of silanes and germanes, and none is of Mo, W, Ru, Rh or Ir, nor of an exchange between centres, a silylation, an addition to an oxo or a transfer of O.", "In 47 random cases with a rate, most of them small, a separate search from other random starts gave one over ten times higher in 1 (2%), by 300,000 times, and over ten times lower in 2.", "DFT refines only the potential's lowest saddle for a stage, unless that fails. "], "molecules": {"SiHCl3": {"spin": "singlet", "reacting_bonds": ["Si–H 1.47 Å, order 0.94"], "charges_e": ["Si +0.35"], "dipole_D": 0.83, "symmetry_number": 3}, "SiH4": {"spin": "singlet", "reacting_bonds": ["H–Si 1.48 Å, order 0.96"], "dipole_D": 0.0, "symmetry_number": 12}, "SiH3SiCl3": {"spin": "singlet", "reacting_bonds": ["Si–Si 2.31 Å, order 0.94"], "charges_e": ["Si +0.26"], "dipole_D": 1.57, "symmetry_number": 3}, "H2": {"spin": "singlet", "reacting_bonds": ["H–H 0.76 Å, order 1.00"], "dipole_D": 0.0, "symmetry_number": 2}}, "reaction_enthalpy_at_298_K_kJ_mol": {"ωB97M-V": 15.1, "PW6B95-D3(BJ)": 7.3, "PBE0-D3(BJ)": 1.8, "r²SCAN-D4": 4.7, "CCSD(T)": 13.4, "range": "13.3 kJ/mol, 157% of their mean size", "signs": "too near zero to tell"}, "of_which_zero_point_kJ_mol": -12.3, "reaction_entropy_at_298_K_J_mol_K": -15.8, "ωB97M-V_reaction_free_energy_at_1_bar_kJ_mol": {"100 °C": 21.2, "200 °C": 22.7, "300 °C": 23.9, "400 °C": 24.8}, "paths": [{"whole_spin": "singlet", "tries": 192, "path": "The lowest found. A lower one may exist.", "stages": [{"saddle_between": "the reactants' complex and the products' complex, by descents in DFT", "imaginary_mode_cm-1": "1425i", "enthalpy_over_the_free_reactants_at_298_K_kJ_mol": {"ωB97M-V": 293.7, "PW6B95-D3(BJ)": 276.8, "PBE0-D3(BJ)": 259.9, "r²SCAN-D4": 262.7, "CCSD(T)": 300.6, "range": "40.7 kJ/mol, 15% of their mean size", "signs": "agree"}, "of_which_zero_point_kJ_mol": 1.5, "entropy_at_298_K_J_mol_K": -138.7, "parting": ["Si–H 1.64 Å, order 0.54", "H–Si 1.83 Å, order 0.28"], "forming": ["Si–Si 2.58 Å, order 0.55", "H–H 1.16 Å, order 0.26"], "other_bonds_between_the_two": ["Si–H 1.56 Å, order 0.41"], "charge_on_the_first_reactants_atoms_e": -0.11, "structure_Å": "Cl 0.00 0.00 0.00; Si 0.12 1.58 -1.28; H 0.99 2.35 -0.13; Cl 1.66 1.95 -2.57; Cl -1.30 0.93 -2.70; Si -1.64 3.44 -1.01; H -0.02 2.87 -0.40; H -1.70 4.00 -2.38; H -2.83 2.67 -0.62; H -1.41 4.54 -0.03"}]}], "rates": {"°C": [100, 200, 300, 400], "log10_rate_constant_cm3_per_molecule_and_s": {"ωB97M-V": [-54.0, -45.6, -39.9, -35.9], "PW6B95-D3(BJ)": [-51.7, -43.7, -38.4, -34.6], "PBE0-D3(BJ)": [-49.3, -41.8, -36.8, -33.3], "r²SCAN-D4": [-49.7, -42.1, -37.1, -33.5], "CCSD(T)": [-55.0, -46.3, -40.5, -36.4], "range": [5.7, 4.5, 3.7, 3.1]}, "ωB97M-V_log10_chance_per_collision": [-44.7, -36.3, -30.6, -26.7], "ωB97M-V_limited_at_300_°C_by": "a saddle", "ωB97M-V_tunnelling_factor_at_the_highest_saddle": [6.0, 2.6, 1.8, 1.5]}, "run_times": ["search over shapes, conformers and spins, with the learned potential OrbMol-v2, 4 runs (2 to 8 atoms): 12 to 17 s each on 4 vCPUs (AMD EPYC, Intel Xeon).", "ωB97X-D3(BJ) relaxations and vibrations, and single points in four functionals, in PySCF, 2 runs (5 to 8 atoms): 83 to 130 s each on 8 vCPUs (AMD EPYC, Intel Xeon).", "ωB97X-D3(BJ) relaxations and vibrations, and single points in four functionals, in PySCF, 2 runs (2 to 5 atoms): 8 to 24 s each on 4 vCPUs (AMD EPYC).", "search for a reaction's path, with the learned potential OrbMol-v2, 2 runs (10 atoms): 220 to 369 s each on 16 vCPUs (AMD EPYC).", "ωB97X-D3(BJ) saddle search and vibrations, and single points in four functionals, in PySCF (10 atoms): 1,402 s on 8 vCPUs (Intel Xeon).", "CCSD(T) in a triple-zeta basis, and MP2 in that and a quadruple-zeta one, in PySCF, 2 runs (8 to 10 atoms): 326 to 748 s each on 8 vCPUs (AMD EPYC).", "CCSD(T) in a triple-zeta basis, and MP2 in that and a quadruple-zeta one, in PySCF, 3 runs (2 to 5 atoms): 4 to 143 s each on 4 vCPUs (AMD EPYC)."]}